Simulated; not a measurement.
{"series": "Adsorption of compounds of Mo on amorphous InGaZnO₄ with 6.9 OH per nm²", "what_changes": "the ligands", "about": "These values are gathered from the members' own records, and the series may have further members that aren't given here. A pair of members is compared in the methods that have both. The methods disagree on it if two put it in opposite orders, each by more than any stated margin, and it's otherwise too close to tell if one is within that margin. Signs are counted likewise. A percentage is null where the mean size is within the margin. Agreement between methods doesn't show that they're right.", "quantities": [{"quantity": "adsorption energy, in eV", "methods_and_checks": ["Plane-wave PAW DFT, with one adsorbate in a periodic slab's cell. A learned potential proposed the poses, r²SCAN+rVV10 relaxed the best, and the other functionals took its lowest structure, which they relaxed again on metals and left as it was elsewhere, so another form may be lower in them. Each value is for the lowest structure found in which the adsorbate stays whole, counted from the clean slab and the free adsorbate, and is negative for binding. A member that reacted in every start, or in effect in its lowest structure, is missing. Reactions weren't searched for and no barrier was calculated, so a member with no remark on a lower product may be only metastable too. Members can also differ in their cell, as each one's coverage shows, and unlike surfaces in their slab's thickness and in how fully they're ended."], "members": [{"member": "MoO2Cl2", "note": "0.9 per nm²; Mo bonded to the surface's O at 1.91 Å, hydrogen-bonded, with 1 Mo–Cl bond much stretched, with 1 Ga–O and 3 Zn–O bonds of the slab opened; counted from a metastable form of the clean slab; the search also met a lower product of a reaction, at -2.18 eV in r²SCAN+rVV10; its class is unchecked against measurements; its own record has a doubt", "r²SCAN+rVV10": -1.91, "rev-vdW-DF2": -1.36, "RPBE-D3": -1.11, "HSE06-D3": -1.81, "ωB97M-V": -1.79}, {"member": "MoF6", "note": "0.9 per nm²; Mo bonded to the surface's O at 1.75 Å, hydrogen-bonded, with 1 In–O, 1 Zn–O and 1 O–H bonds of the slab opened; counted from a metastable form of the clean slab; the search also met a lower product of a reaction, at -2.56 eV in r²SCAN+rVV10; its class is unchecked against measurements", "r²SCAN+rVV10": -2.34, "rev-vdW-DF2": -1.78, "RPBE-D3": -1.56, "HSE06-D3": -2.18, "ωB97M-V": -2.29}, {"member": "Mo(CO)6", "note": "0.9 per nm²; hydrogen-bonded, reaching below the outermost atoms; counted from a metastable form of the clean slab; its class is unchecked against measurements", "r²SCAN+rVV10": -0.72, "rev-vdW-DF2": -0.56, "RPBE-D3": -0.71, "HSE06-D3": -0.8, "ωB97M-V": -0.73}], "agreement": {"margin": 0.05, "all methods": {"on_each_member's_sign": {"agree": 3, "disagree": 0}, "on_each_pair's_order": {"agree": 3, "disagree": 0}}, "rev-vdW-DF2 against r²SCAN+rVV10": {"on_each_member's_sign": {"agree": 3, "disagree": 0}, "on_each_pair's_order": {"agree": 3, "disagree": 0}, "mean_difference": 0.423, "mean_absolute_difference_as_percent_of_the_mean_size": 25.6, "mean_absolute_difference_in_changes_between_members_as_percent_of_their_mean_size": 24.7}, "RPBE-D3 against r²SCAN+rVV10": {"on_each_member's_sign": {"agree": 3, "disagree": 0}, "on_each_pair's_order": {"agree": 3, "disagree": 0}, "mean_difference": 0.53, "mean_absolute_difference_as_percent_of_the_mean_size": 32.0, "mean_absolute_difference_in_changes_between_members_as_percent_of_their_mean_size": 48.8}, "HSE06-D3 against r²SCAN+rVV10": {"on_each_member's_sign": {"agree": 3, "disagree": 0}, "on_each_pair's_order": {"agree": 3, "disagree": 0}, "mean_difference": 0.06, "mean_absolute_difference_as_percent_of_the_mean_size": 6.8, "mean_absolute_difference_in_changes_between_members_as_percent_of_their_mean_size": 14.8}, "ωB97M-V against r²SCAN+rVV10": {"on_each_member's_sign": {"agree": 3, "disagree": 0}, "on_each_pair's_order": {"agree": 3, "disagree": 0}, "mean_difference": 0.0533, "mean_absolute_difference_as_percent_of_the_mean_size": 3.6, "mean_absolute_difference_in_changes_between_members_as_percent_of_their_mean_size": 8.0}}}]}